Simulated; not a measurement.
{"formula": "Na2Au2P2S6", "space_group": "C2", "property": "effective masses", "method": {"name": "r²SCAN without spin–orbit coupling or phonons, as the bare bands' conductivity masses, averaged over each edge's carriers at 300 K", "program": "The DFT code and BoltzTraP2 26.3.1", "known_error": "In our tests against HSE06 with spin–orbit coupling, r²SCAN's mean masses were 8% off for the electrons of 12 semiconductors and 13% off for the holes of nine, which were mostly too light."}, "notes": ["A carrier's mass is the harmonic mean over directions.", "The distance to the next band is the least at one k-point, among the states within 0.1 eV of the edge.", "Spin–orbit coupling on its heavy atoms can change the masses markedly.", "Coordinates of k are in the reciprocal axes of the conventional cell.", "The remaining notes are on the crystal's structure and ground state.", "The gap in r²SCAN is typically 20 to 30% too narrow, by our tests.", "With spin–orbit coupling a gap in r²SCAN is usually too narrow, so it needn't be nearer the real one than the gap without."], "values": {"electron_mass_mₑ": 0.41, "electron_masses_by_direction_mₑ": {"along b": 0.22, "at 2° from c": 0.43, "at 2° from the normal to the bc plane": 2.3}, "electron_density_of_states_mass_mₑ": 0.91, "effective_density_of_conduction_states_at_300_K_per_cm3": 2.2e+19, "conduction_bottom_at": "near k = (0.55, 0, −0.6)", "distance_to_the_next_conduction_band_eV": 0.72, "hole_mass_mₑ": 1.1, "hole_masses_by_direction_mₑ": {"along b": 0.42, "at 2° from a": 3.9, "at 2° from the normal to the ab plane": 9.5}, "hole_density_of_states_mass_mₑ": 2.9, "effective_density_of_valence_states_at_300_K_per_cm3": 1.3e+20, "valence_top_at": "near k = (0.87, 0, −0.19)", "distance_to_the_next_valence_band_eV": 0.22}, "structure": {"cell": {"a": 12.328, "b": 6.536, "c": 7.884, "beta": 120.83}, "sites": [["Na", "4c", 0.2111, 0, 0.7415], ["Au", "2a", 0, 0.2126, 0], ["Au", "2a", 0, 0.7342, 0], ["P", "4c", 0.0257, 0.4979, 0.6598], ["S", "4c", 0.0222, 0.2027, 0.3097], ["S", "4c", 0.1001, 0.709, 0.3404], ["S", "4c", 0.208, 0.5635, 0.8307]], "relaxed_in": "r²SCAN", "starting_structure": "a guess, made by putting other elements into another crystal's structure, and relaxing or resizing it with learned potentials"}, "ground_state": {"method": "r²SCAN", "program": "dft", "energy_above_hull_meV_per_atom": 4, "magnetic_order": "none"}, "notes_on_the_results": {"notes": ["The remaining notes are on the crystal's structure and ground state.", "The crystal's relaxation began in space group P1 with 12 atoms in the primitive cell, and ended within 0.03 Å of the higher symmetry of space group C2."]}, "run_times": {"this_property": ["r²SCAN single point with band energies, 5 runs (12 atoms, 48 k-points): from 22 s (bands at 106 k-points) to 26 s (bands at 320 k-points) on 16 vCPUs (Intel Xeon), summing to 2.1 min.", "r²SCAN single point with band energies (12 atoms, 48 k-points, bands at 2 k-points): 37 s on 4 vCPUs (Intel Xeon).", "BoltzTraP2, band interpolation and Boltzmann transport (12 atoms, 4 bands, 596 irreducible k-points): 8 s on 4 vCPUs (AMD EPYC).", "Together these used 36 vCPU-minutes."]}}